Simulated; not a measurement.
{"formula": "Y2TiIr3", "space_group": "P6_3/mmc", "property": "orbital make-up of the electronic states", "method": {"name": "r²SCAN, with Löwdin's projections of the states", "program": "our DFT code", "known_error": "In our tests on 61 crystals, our DFT code and VASP agreed within 0.05 eV on a centre and 1 point on a share nine times in ten, but another choice of orbitals often changes a share by 10 to 60% of itself, and typically moves a centre by 0.1 eV, or by 0.3 for an early metal's d and 0.7 for a metal's p."}, "notes": ["Our DFT code projects the states on free atoms' orbitals, made orthogonal by Löwdin's method, and our own script averages over energy, so counts and shares are approximate.", "A shell's centre is the mean energy of the middle 80% of its filled states, over all its element's atoms, and its marks are the means around their 10% and 90% points. Its count includes its share of the bonds, so a formally empty shell has one too.", "Energies are from the Fermi level, and states are counted down to −12 eV, or −17 for Y 4d and Ti 3d. A shell may have gaps between its marks, so its centre is a mean and needn't be a level. Weight in a distant band can pull a mark far out, and the centre too.", "Densities of states are of both spins, and are converged to about 5%, except beside narrow peaks and in dips. Those at the Fermi level are averaged over about 0.1 eV, so beside a steep edge they take in its tail.", "The rest of the states lies in shells that aren't named, such as most elements' outer s, or in no orbital, as between the atoms. Most metals' empty p shells aren't projected on, so their neighbours' counts and shares take in part of that weight.", "The d shell of Y is wide enough to take in part of the neighbours' states, so its weight in the filled states and at the Fermi level can be too high.", "These states are calculated without spin–orbit coupling, which would split Ir 5d."], "values": {"filled_shells": {"Y 4d": {"electrons_per_atom": 2.2, "centre_eV": -2.7, "lower_mark_eV": -5.0, "upper_mark_eV": -0.6}, "Ti 3d": {"electrons_per_atom": 2.8, "centre_eV": -2.46, "lower_mark_eV": -4.6, "upper_mark_eV": -0.4}, "Ir 5d": {"electrons_per_atom": 8.0, "centre_eV": -3.03, "lower_mark_eV": -4.7, "upper_mark_eV": -1.2}}, "states_at_the_fermi_level_per_eV_per_atom": 0.42, "mean_states_per_eV_per_atom_in_ranges_from_the_fermi_level": {"−1.5 to 0 eV": 0.76, "−0.3 to 0 eV": 0.44, "0 to 0.3 eV": 0.7, "0 to 1.5 eV": 0.65}, "shares_at_the_fermi_level_percent": {"Ti 3d": 30, "Y 4d": 27, "Ir 5d": 23, "the rest": 20}, "states_at_the_fermi_level_per_eV_per_atom_of_its_element": {"Y 4d": 0.34, "Ti 3d": 0.75, "Ir 5d": 0.19}}, "structure": {"cell": {"a": 5.6, "c": 8.049}, "sites": [["Y", "4f", "1/3", "2/3", 0.0607], ["Ti", "2a", 0, 0, 0], ["Ir", "6h", 0.8299, 0.6598, 0.25]], "relaxed_in": "r²SCAN", "starting_structure": "a guess, made by putting other elements into another crystal's structure, and relaxing or resizing it with learned potentials"}, "ground_state": {"method": "r²SCAN", "program": "our DFT code", "energy_above_hull_meV_per_atom": 0, "magnetic_order": "none"}, "notes_on_the_results": {"notes": ["Within 1.5 eV of the Fermi level the density of states, per eV and atom and averaged over about 0.1 eV, is highest (1.46) at the upper end of that range. Within 1.5 eV of the Fermi level it is lowest (0.33) at +1.10 eV."]}, "run_times": {"this_property": ["Our DFT code, r²SCAN single point with density of states (12 atoms, 320 k-points, 1,568-point k-mesh for the density of states): 18 s on 16 vCPUs (Intel Xeon)."]}}